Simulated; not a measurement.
{"formula": "La2AuAl6Ge4", "space_group": "R-3m", "property": "Bader charges", "method": {"name": "r²SCAN, with Bader's analysis of the density", "program": "our DFT code", "known_error": "In our tests on over 100 crystals, our DFT code's and VASP's mean charges of an element differed by 0.01 e in the median, and by about 0.3 e at most, in perchlorates, where our DFT code's match a calculation with all the electrons."}, "notes": ["Sites are numbered by element in the order of the structure's list, and are given only where an element's atoms differ by 0.05 e or more.", "A Bader charge is not an oxidation state: in a salt it's usually smaller, and in an alloy it also counts how the atoms share the space.", "Our own script averages the atoms' charges, and gives any maximum of the density on a bond between two like atoms of a non-metal or metalloid to those atoms.", "Electrons between the atoms, as in an electride, count as an atom's unless the density has a maximum there.", "The values leave out spin–orbit coupling."], "structure": {"cell": {"a": 4.259, "c": 53.244}, "sites": [["La", "6c", 0, 0, 0.4329], ["Au", "3a", 0, 0, 0], ["Al", "6c", 0, 0, 0.0485], ["Al", "6c", 0, 0, 0.1845], ["Al", "6c", 0, 0, 0.3188], ["Ge", "6c", 0, 0, 0.1362], ["Ge", "6c", 0, 0, 0.2693]], "relaxed_in": "r²SCAN", "starting_structure": "a guess, made by putting other elements into another crystal's structure, and relaxing or resizing it with learned potentials"}, "values": {"mean_charges_e": {"La": 1.47, "Au": -4.04, "Al": 1.77, "Ge": -2.37}, "charges_of_unlike_sites_e": {"Al1": 1.73, "Al2": 1.68, "Al3": 1.88}, "mean_basin_volumes_Å3": {"La": 23.5, "Au": 39.5, "Al": 9.0, "Ge": 34.6}}, "ground_state": {"method": "r²SCAN", "program": "our DFT code", "energy_above_hull_meV_per_atom": 0, "magnetic_order": "none"}, "run_times": {"this_property": ["Our DFT code, r²SCAN single point with Bader charges (13 atoms, 361 k-points): 33 s on 4 vCPUs (AMD EPYC)."]}}